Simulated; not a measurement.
{"formula": "Sc4PBr6", "space_group": "Pbam", "property": "plasma frequency and Fermi velocity", "method": {"name": "r²SCAN+rVV10", "program": "The DFT code and BoltzTraP2 26.3.1", "known_error": "In our tests on 28 metals, its plasma frequencies missed the measured ones by 13% in the median and were mostly too high, most of all in the magnets Fe and FeSn, at 1.7 and 2.6 times the measured."}, "notes": ["BoltzTraP2 interpolated the bands from 2944 irreducible k-points. The sums over the Fermi surface are at 300 K, without spin–orbit coupling. The plasma frequency is Drude's, unscreened. All electrons are taken to have one mean free path λ, which isn't calculated. Correlations that make electrons heavier are left out."], "caution": "Some of these results are doubtful; see the notes after them.", "values": {"plasma_frequency_eV": 1.19, "rms_fermi_velocity_1e5_m_per_s": 2.77, "resistivity_times_mean_free_path_1e-16_ohm_m2": 101, "lowest_plasma_frequency_eV": 0.29, "highest_plasma_frequency_eV": 2.02, "resistivity_times_mean_free_path_along_best_axis_1e-16_ohm_m2": 35.5, "resistivity_times_mean_free_path_along_worst_axis_1e-16_ohm_m2": null}, "structure": {"cell": {"a": 12.361, "b": 12.998, "c": 3.776}, "sites": [["Sc", "4g", 0.1233, 0.1515, 0], ["Sc", "4h", 0.1096, 0.9193, 0.5], ["P", "2a", 0, 0, 0], ["Br", "4g", 0.2433, 0.8273, 0], ["Br", "4h", 0.0114, 0.2586, 0.5], ["Br", "4h", 0.2396, 0.5764, 0.5]], "relaxed_in": "r²SCAN+rVV10", "starting_structure": "a guess, made by putting other elements into another crystal's structure, and relaxing or resizing it with learned potentials"}, "ground_state": {"method": "r²SCAN+rVV10", "program": "dft", "energy_above_hull_meV_per_atom": 0, "magnetic_order": "none"}, "notes_on_the_results": {"notes": ["The plasma frequency is 2.02 eV along c, 0.29 along b and 0.29 along a, with a root mean square of 1.19. On their own k-mesh, these sums have 0.19 states per eV and atom at the Fermi level.", "The resistivity times λ is 35.5 × 10⁻¹⁶ Ω m² along c, 1200 along b and 1200 along a, with a harmonic mean of 101. A product of over 999 isn't given as a value, since it is only rough, and the k-mesh's noise can make it far too low.", "Its free electrons move almost only along one direction. Such a metal often opens a gap by a Peierls distortion, which needs a larger cell or less symmetry than the relaxation allows."]}, "run_times": {"this_property": ["r²SCAN+rVV10 single point with band energies, 12 runs (22 atoms, 108 k-points): from 26 s (bands at 32 k-points) to 3.6 min (bands at 1,122 k-points) on 16 vCPUs, summing to 19 min.", "BoltzTraP2, band interpolation and Boltzmann transport, 6 runs (22 atoms, 6 bands): from 2 s (32 irreducible k-points) to 53 s (2,944 irreducible k-points) on 4 vCPUs (AMD EPYC), summing to 69 s.", "Together these used 5.1 vCPU-hours."]}}